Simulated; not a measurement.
{"formula": "Cu6AlSi", "space_group": "Pmm2", "property": "Bader charges", "method": {"name": "r²SCAN, with Bader's analysis of the density", "program": "our DFT code", "known_error": "In our tests on over 100 crystals, our DFT code's and VASP's mean charges of an element differed by 0.01 e in the median, and by about 0.3 e at most, in perchlorates, where our DFT code's match a calculation with all the electrons."}, "notes": ["A Bader charge is not an oxidation state: in a salt it's usually smaller, and in an alloy it also counts how the atoms share the space.", "Our own script averages the atoms' charges, and gives any maximum of the density on a bond between two like atoms of a non-metal or metalloid to those atoms.", "Electrons between the atoms, as in an electride, count as an atom's unless the density has a maximum there."], "caution": "The crystal's structure or ground state is in some doubt; see the notes after the results.", "values": {"mean_charges_e": {"Cu": -0.28, "Al": 1.64, "Si": 0.05}, "mean_basin_volumes_Å3": {"Cu": 12.4, "Al": 7.0, "Si": 13.3}}, "structure": {"cell": {"a": 4.124, "b": 5.146, "c": 4.457}, "sites": [["Cu", "1a", 0, 0, 0], ["Cu", "1d", 0.5, 0.5, 0.3233], ["Cu", "2g", 0, 0.2445, 0.488], ["Cu", "2h", 0.5, 0.2463, 0.8206], ["Al", "1b", 0, 0.5, 0.9787], ["Si", "1c", 0.5, 0, 0.3213]], "relaxed_in": "r²SCAN", "starting_structure": "a guess, made by putting other elements into another crystal's structure, and relaxing or resizing it with learned potentials"}, "ground_state": {"method": "r²SCAN", "program": "our DFT code", "energy_above_hull_meV_per_atom": 12, "magnetic_order": "none"}, "notes_on_the_results": {"notes": ["The remaining notes are on the crystal's structure and ground state.", "Learned potentials relaxed some other structures of this formula and put them higher, and DFT didn't calculate them, so one may still be lower."]}, "run_times": {"this_property": ["Our DFT code, r²SCAN single point with Bader charges (8 atoms, 896 k-points): 58 s on 4 vCPUs (AMD EPYC)."]}}